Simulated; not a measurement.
{"property": "ideal tensile strength", "host": "CoSi", "host_structure": "B20", "load": "tension along [1 0 0]", "series": ["Ideal strengths of B20 CoSi", "The ideal strength of B20 crystals in tension along [1 0 0]"], "definition": "The crystal is stretched along [1 0 0], which is z, with its atoms and the other five stresses relaxed. The x axis is along [0 1 0]. The ideal strength is the first peak of the true stress against the engineering strain, along a path that keeps the cell's periodicity and the symmetry that the load leaves. It is an upper bound for a crystal with no defects, and real ones usually fail far below it.", "method": "r²SCAN, PBEsol and RPBE each relaxed the crystal and followed its own path, in VASP 6.6.1 (a patched build), in a cell of 8 atoms with 1,024 k-points and Methfessel–Paxton smearing of 0.2 eV. All values are from plane waves to 600 eV and the PAW datasets Co_sv_GW and Si. Stresses were corrected for the basis's Pulay stress. An optimiser of ours relaxed whatever the load's symmetry leaves free, until what was left should change the stress by about 1% or 0.02 GPa, though a point, even the peak, can be some 6% high where the crystal is about to give way. The highest point was then nudged, within that symmetry, and relaxed again more tightly. A fall of under 2% or 0.12 GPa isn't counted as a peak. The peak is the highest calculated point, so its strain can be off by half a step, and its stress can be about 2% low. The runs had no spin, and at the highest stress a start from parallel moments found no lower state. r²SCAN's path was tested near its highest stress, and further back if it was unstable there. The test took the phonons by finite displacements (Phonopy), at the 2 wavevectors of a supercell of 16 atoms with 256 k-points, and long waves in every direction from the elastic constants under that stress. It misses instabilities at other wavevectors, and any that has healed by that strain. Wavevectors are in the conventional cell's reciprocal vectors. There is no spin–orbit coupling, zero-point motion or temperature.", "known_errors": "On the cases calculated so far, the main method missed its check against published measurements, most of them taken from abstracts or at second hand: the limit in tension should be at least the strength of the best whiskers, nanowires and sheets, and was 2.4 times that at the median of 31 axes. But it was over 10% below in 5, mostly fcc metals along [1 1 0], whose measurements are themselves doubtful. Over all, the order was right in 84% of the pairs whose measurements differ by over 30%. In a sample of cases, a finer k-mesh with less smearing moved most peaks by under 1%, but several metals' by up to 7%. Where a curve pauses, the mesh can also decide whether that pause counts as the first peak, and so change the value severalfold. Single points in a second code, our DFT code, on the same structures gave most peak stresses within 2%, and all over 1 GPa within 6%. A metal's first slope is less certain than its peak. ", "peak_stress_GPa": {"r2SCAN": 24.7, "PBEsol": 25.4, "RPBE": 21.3}, "agreement": "The methods span 4.1 GPa, or 17% of their mean size.", "strain_at_the_peak_percent": {"r2SCAN": 25.0, "PBEsol": 25.0, "RPBE": 25.0}, "how_the_path_ends": {"r2SCAN, PBEsol and RPBE": "The stress passes through a smooth peak."}, "earlier_instability": "In r²SCAN no tested phonon or long wave is clearly unstable at a strain of 20.0%, where the stress is 98% of its highest.", "peak_stress_over_modulus_under_this_load_r2SCAN": 0.075, "unstrained_crystal": {"space_group": "P2_13 (198)", "conventional_cell_to_which_the_indices_refer": {"r2SCAN": {"a_ang": 4.38}, "PBEsol": {"a_ang": 4.388}, "RPBE": {"a_ang": 4.455}}, "modulus_under_this_load_from_the_elastic_constants_r2SCAN_GPa": 331, "the_same_from_a_parabola_through_the_path's_first_three_points_r2SCAN_GPa": 328, "structure_r2SCAN": {"cell_ang": [[0.0, 0.0, 4.38], [4.38, 0.0, 0.0], [0.0, 4.38, 0.0]], "atoms_ang": ["Co 0.638 0.638 0.638", "Co 3.742 2.829 1.552", "Co 2.829 1.552 3.742", "Co 1.552 3.742 2.829", "Si 3.695 3.695 3.695", "Si 0.685 1.505 2.875", "Si 1.505 2.875 0.685", "Si 2.875 0.685 1.505"]}}, "path_r2SCAN": {"columns": ["strain_percent", "stress_GPa", "energy_meV_per_atom", "volume_change_percent", "strain_along_x_percent", "strain_along_y_percent", "the_Co–Si_bond_that_stretches_most_ang"], "rows": ["0.0 | -0.03 | 0.0 | 0.0 | 0.0 | 0.0 | 2.399", "1.0 | 3.13 | 0.9 | 0.5 | -0.3 | -0.3 | 2.423", "2.5 | 7.42 | 6.0 | 1.1 | -0.7 | -0.7 | 2.459", "5.0 | 13.0 | 22.4 | 2.4 | -1.3 | -1.2 | 2.525", "7.5 | 17.1 | 46.2 | 3.6 | -1.9 | -1.7 | 2.603", "10.0 | 19.7 | 75.1 | 4.9 | -2.5 | -2.2 | 2.689", "12.5 | 21.5 | 107.1 | 6.3 | -3.0 | -2.6 | 2.786", "15.0 | 22.5 | 141.0 | 7.8 | -3.5 | -2.9 | 2.889", "17.5 | 23.4 | 176.1 | 9.2 | -3.9 | -3.3 | 2.991", "20.0 | 24.1 | 212.1 | 10.6 | -4.3 | -3.6 | 3.083", "22.5 | 24.7 | 248.7 | 12.0 | -4.7 | -4.0 | 3.172", "25.0 | 24.7 | 285.4 | 13.3 | -5.1 | -4.5 | 3.262", "27.5 | 24.5 | 321.6 | 14.6 | -5.4 | -5.0 | 3.349", "30.0 | 18.9 | 353.4 | 16.3 | -3.9 | -6.9 | 3.596"]}, "tests_of_stability_r2SCAN": {"columns": ["strain_percent", "lowest_phonon", "stiffness_of_the_softest_long_wave_GPa"], "rows": ["20.0 | 3.29 THz at q = (0.5, 0.5, 0.5) | 19.9"]}, "path_PBEsol_strain_percent_and_stress_GPa": "0.0 -0.01; 1.0 2.99; 2.5 7.04; 5.0 12.3; 7.5 16.2; 10.0 18.9; 12.5 20.7; 15.0 22.1; 17.5 23.4; 20.0 24.5; 22.5 25.2; 25.0 25.4; 27.5 25.0; 30.0 24.0", "path_RPBE_strain_percent_and_stress_GPa": "0.0 -0.05; 1.0 2.56; 2.5 5.95; 5.0 10.3; 7.5 13.5; 10.0 15.7; 12.5 17.2; 15.0 18.4; 17.5 19.5; 20.0 20.5; 22.5 21.1; 25.0 21.3; 27.5 21.1; 30.0 20.6", "at_the_highest_stress_r2SCAN": {"space_group": "P2_12_12_1 (19)", "stresses_xx_yy_zz_yz_xz_xy_GPa_tension_positive": [-0.02, -0.05, 24.7, 0.0, 0.0, 0.0], "bonds_in_the_cell_with_their_lengths_unstrained_and_here_ang": ["4 Co–Si: 2.40 to 3.26", "4 Co–Co: 2.69 to 3.08", "4 Si–Si: 2.71 to 3.10", "4 Si–Si: 2.71 to 3.07", "4 Co–Si: 2.31 to 2.57", "4 Co–Si: 2.29 to 2.37", "4 Co–Co: 2.69 to 2.76", "2 more sets", "8 Co–Si: 2.31 to 2.26", "4 Co–Si: 2.40 to 2.33", "4 Si–Si: 2.71 to 2.53"], "structure": {"cell_ang": [[0.0, 0.0, 5.476], [4.158, 0.0, 0.0], [0.0, 4.184, 0.0]], "atoms_ang": ["Co 0.572 0.532 0.675", "Co 3.586 2.623 2.063", "Co 2.651 1.560 4.801", "Co 1.507 3.652 3.412", "Si 3.524 3.616 4.431", "Si 0.635 1.524 3.782", "Si 1.444 2.660 1.044", "Si 2.714 0.568 1.694"]}}, "run_times": ["r²SCAN relaxation of the crystal, in VASP (8 atoms): 1,142 s on 32 vCPUs (AMD EPYC).", "r²SCAN relaxations along the path, in VASP, 3 runs (8 atoms): 348 to 1,579 s each on 32 vCPUs (AMD EPYC).", "r²SCAN single point at the peak, and a trial of moments, in VASP (8 atoms): 554 s on 32 vCPUs (AMD EPYC).", "r²SCAN phonons and stiffness of the unstrained crystal, in VASP (32 atoms): 4,836 s on 32 vCPUs (AMD EPYC).", "r²SCAN phonons and stiffness of the strained crystal, in VASP (16 atoms): 14,006 s on 32 vCPUs (AMD EPYC).", "PBEsol relaxation of the crystal, in VASP (8 atoms): 95 s on 32 vCPUs (AMD EPYC).", "PBEsol relaxations along the path, in VASP, 2 runs (8 atoms): 299 to 1,353 s each on 32 vCPUs (AMD EPYC).", "RPBE relaxation of the crystal, in VASP (8 atoms): 142 s on 32 vCPUs (Intel Xeon).", "RPBE relaxations along the path, in VASP (8 atoms): 1,253 s on 32 vCPUs (AMD EPYC)."]}